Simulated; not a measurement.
{"property": "nucleation of a metal on a surface: a small cluster, flat against heaped", "metal": "Mg", "atoms": 3, "substrate": "α-cristobalite SiO₂(101) with 4.9 single silanols per nm²", "series": ["Mg clusters on α-cristobalite SiO₂(101) with 4.9 single silanols per nm², by the number of atoms", "Clusters of 3 atoms on α-cristobalite SiO₂(101) with 4.9 single silanols per nm², by the metal", "Clusters of 3 Mg atoms, by the substrate"], "slab": "The slab was cut from the bulk crystal, with two sheets of tetrahedra. Its lowest layers are held at the bulk's places, and their cut bonds are capped with H. Its top was annealed with the learned potential PET-MAD-S 1.6, and r²SCAN+rVV10 then chose among several forms. Its cell has 112 atoms.", "method": "Plane-wave PAW DFT, with a dipole correction, a 2×2 k-mesh and 0.03 eV of Gaussian smearing, from which the energies are extrapolated to none. r²SCAN+rVV10 (cutoff 570 eV) chose the structures. PBEsol (510 eV) and rev-vdW-DF2 (510 eV) relaxed those again wherever they give a value, with no wider search. All are on r²SCAN+rVV10's lattice. In the DFT code each final energy had a search for lower electronic states with collinear spins, which doesn't try every magnetic order. There is no spin–orbit, zero-point or thermal term, and no vibrations were calculated. The free atom is in each method's lowest state, which needn't be the real atom's.", "search": "The learned potentials PET-MAD-S v1.6.0 and PET-OMat-S v1.0.0 (with D3) and a third one relaxed 390 random, grown and altered starts, and any that split or came within 4.3 Å of its periodic image was dropped. r²SCAN+rVV10 at 450 eV on a 1×1 k-mesh shifted off Γ began to relax 16 of their low structures, and went on with 8, of which 4 had the full settings. A potential also chose some of the relaxations' steps, but every structure here ends on DFT's own forces (at most 0.06 eV/Å, or 0.08 in the other relaxed methods).", "definitions": "A cluster is heaped if an atom sits on top of others, or stands over 1.2 Å above one and clearly further from the slab, so an upright one counts. Any other is called flat, and can be tilted, puckered or even three-dimensional. Either may be a saddle. One under which a bond of the slab has parted counts apart, as reacted. Reactions, alloying and defects weren't searched for. But for their difference, the energies are of the lower of flat and heaped, and a positive binding is a gain.", "known_errors": "This method missed our own marks against measurements. In r²SCAN+rVV10, dimers' binding on metals had a median error of 47% (0.09 eV; always guessing the measured median gives 34%), too strong in 6 of 14, with the right sign in 10 of 11 changes over 0.1 eV. Lone atoms' binding, nearly all on metals, had a median error of 26% (0.53 eV; always guessing the measured median gives 15%), too strong in 21 of 26, with the right sign in 48 of 62 changes over 0.1 eV. Whether the flat cluster of six is the lower gave the observed wetting in 50 of 59 pairs, and wrongly said 'wets' in 9 and 'does not wet' in 0, while guessing that metals alone are wetted gets 50. No nitride, silica or passivated face was among these. A search of twice the effort from another seed, on 25 random pairs of this sort, ended over 0.1 eV lower for 8 of 129 structures and as much higher for 1 (by at most 1.2 eV, or 11% of that one's binding against free atoms). It found 6 forms that the first hadn't, and missed 3. With a denser mesh (and a metal one layer thicker) or a wider sheet, the binding per atom of 12 clusters of four against free atoms moved by at most 0.09 eV (2%). Heaped less flat moved by at most 0.11 eV (10% of its mean size), but for one case whose new search missed the lowest heap, by 2.0 eV.", "doubts": ["Some of these results are doubtful; see the notes after them."], "energies_eV": {"heaped less flat, for the whole cluster (positive if flat is lower)": {"r²SCAN+rVV10": 0.1, "PBEsol": 0.05, "rev-vdW-DF2": 0.13}, "binding per atom, against lone adatoms": {"r²SCAN+rVV10": 0.26, "PBEsol": 0.2, "rev-vdW-DF2": 0.14}, "binding of the last atom, against a lone adatom": {"r²SCAN+rVV10": 0.58, "PBEsol": 0.46, "rev-vdW-DF2": 0.32}, "energy per atom over the bulk metal": {"r²SCAN+rVV10": 1.36, "PBEsol": 1.33, "rev-vdW-DF2": 1.07}, "binding per atom, against free atoms": {"r²SCAN+rVV10": 0.45, "PBEsol": 0.39, "rev-vdW-DF2": 0.31}}, "agreement_on_the_sign": {"heaped less flat, for the whole cluster (positive if flat is lower)": "too close to tell, as a value is within 0.05 eV of zero", "binding per atom, against lone adatoms": "all 3 methods agree"}, "structures_in_r²SCAN+rVV10": {"surface_cell_ang": [[12.86, 0.0], [-2.05, 12.69]], "flat": {"shape": "planar", "raised_atoms": 0, "distances_between_neighbours_ang": [3.12, 3.13, 3.14], "each_atom's_nearest_in_the_slab_ang": ["H 3.14", "O 2.15", "H 2.94"], "heights_over_the_clean_slab's_highest_atom_but_H_ang": [1.94, 1.94, 1.72], "largest_move_of_a_slab_atom_but_H_ang": 0.37, "bader_charge_e": 0.32, "atoms'_Hirshfeld_moments_muB": [0.0, 0.0, 0.0], "moment_of_the_cell_muB": 0.0, "highest_filled_and_lowest_empty_level_on_the_mesh_from_the_vacuum_eV": [-4.03, -2.33], "binding_within_the_cluster_lifted_off_and_frozen_eV": 0.61, "binding_of_that_frozen_cluster_to_the_slab_eV": 0.75, "distance_to_its_periodic_image_ang": 9.8, "atoms_from_its_middle_ang": ["Mg 1.77 0.41 0.07", "Mg -0.53 -1.72 0.08", "Mg -1.24 1.31 -0.15"], "nearest_slab_atoms_ang": ["O -0.82 -2.72 -1.81", "H -0.96 -3.68 -1.84", "H 0.80 2.99 -1.43", "Si -0.72 -1.98 -3.30"]}, "heaped": {"shape": "planar", "raised_atoms": 1, "distances_between_neighbours_ang": [3.07, 3.14, 3.25], "each_atom's_nearest_in_the_slab_ang": ["O 2.20, O 2.22, H 2.51", "H 2.77", "H 2.84, H 2.93, H 3.22"], "heights_over_the_clean_slab's_highest_atom_but_H_ang": [1.22, 2.24, 2.71], "largest_move_of_a_slab_atom_but_H_ang": 0.33, "bader_charge_e": 0.4, "atoms'_Hirshfeld_moments_muB": [0.0, 0.0, 0.0], "moment_of_the_cell_muB": 0.0, "highest_filled_and_lowest_empty_level_on_the_mesh_from_the_vacuum_eV": [-3.66, -2.43], "binding_within_the_cluster_lifted_off_and_frozen_eV": 0.6, "binding_of_that_frozen_cluster_to_the_slab_eV": 0.66, "distance_to_its_periodic_image_ang": 10.0, "atoms_from_its_middle_ang": ["Mg -0.80 1.47 -0.83", "Mg -0.91 -1.50 0.18", "Mg 1.71 0.03 0.65"], "nearest_slab_atoms_ang": ["O 0.83 2.44 -1.96", "O -2.32 2.04 -2.35", "H 1.56 2.13 -1.39", "H -2.68 2.92 -2.18", "H 1.20 -1.62 -1.61", "H 4.18 -0.61 -1.32", "O 1.26 -1.09 -2.43"]}}, "lone_adatom": {"binding_against_the_free_atom_eV": {"r²SCAN+rVV10": 0.19, "PBEsol": 0.19, "rev-vdW-DF2": 0.16}, "in_r²SCAN+rVV10": {"each_atom's_nearest_in_the_slab_ang": ["O 2.32"], "heights_over_the_clean_slab's_highest_atom_but_H_ang": [1.35], "largest_move_of_a_slab_atom_but_H_ang": 0.27, "bader_charge_e": 0.21, "atoms'_Hirshfeld_moments_muB": [0.0], "moment_of_the_cell_muB": 0.0, "highest_filled_and_lowest_empty_level_on_the_mesh_from_the_vacuum_eV": [-4.19, -1.7]}}, "free_atom's_unpaired_electrons": {"r²SCAN+rVV10": 0.0, "PBEsol": 0.0, "rev-vdW-DF2": 0.0, "HSE06+D3(BJ)": 0.0}, "bulk_metal_cohesive_energy_eV": {"r²SCAN+rVV10": 1.82, "PBEsol": 1.72, "rev-vdW-DF2": 1.37}, "clean_slab_in_r²SCAN+rVV10": {"band_edges_from_the_vacuum_on_a_2x2_mesh_through_Gamma_eV": [-8.31, -1.59]}, "other_runs": "Those of the lone adatom, the clean slab and the other references are in this pair's record of two atoms, and each smaller cluster's in its own.", "notes_on_the_results": {"doubts": ["Under the heaped cluster of 2, a slab atom over 4.5 Å away moved by 1.5 Å, so its energy may include a change of the surface itself.", "Under the flat cluster, a slab atom over 4.5 Å away moved by 1.4 Å, so its energy may include a change of the surface itself.", "Under the heaped cluster, a slab atom over 4.5 Å away moved by 1.5 Å, so its energy may include a change of the surface itself.", "The program questioned the state or energy of the flat cluster of 2 in HSE06+D3(BJ) (dispersion_reference_change)."]}, "run_times": ["relaxations with a learned potential, and not DFT, 4 runs (115 atoms): 2 to 26 s each on one shared H100.", "search for a cluster's structures on the learned potential PET-MAD-S v1.6.0 (115 atoms): 1,206 s on 8 vCPUs (AMD EPYC).", "search for a cluster's structures on the learned potential PET-OMat-S v1.0.0 (115 atoms): 1,317 s on 8 vCPUs (AMD EPYC).", "r²SCAN+rVV10 points of a first look at a cluster, in the DFT code, 8 runs (115 atoms): 109 to 214 s each on 8 vCPUs (AMD EPYC, AMD EPYC 9755, Intel Xeon).", "r²SCAN+rVV10 points of a first look at a cluster (first steps chosen on PET-MAD-S v1.6.0, corrected to them), in the DFT code, 3 runs (115 atoms): 178 to 244 s each on 8 vCPUs (AMD EPYC, AMD EPYC 9755).", "r²SCAN+rVV10 points of a first look at a cluster (first steps chosen on PET-OMat-S v1.0.0, corrected to them), in the DFT code, 5 runs (115 atoms): 211 to 516 s each on 8 vCPUs (AMD EPYC, AMD EPYC 9755, Intel Xeon).", "r²SCAN+rVV10 points that relax a cluster, in the DFT code, 6 runs (115 atoms): 64 to 275 s each on 8 vCPUs (AMD EPYC, Intel Xeon).", "r²SCAN+rVV10 points that relax a cluster (first steps chosen on PET-OMat-S v1.0.0, corrected to them), in the DFT code (115 atoms): 826 s on 8 vCPUs (Intel Xeon).", "r²SCAN+rVV10 points that relax a cluster (first steps chosen on PET-MAD-S v1.6.0, corrected to them), in the DFT code (115 atoms): 869 s on 8 vCPUs (AMD EPYC).", "r²SCAN+rVV10 points that relax a cluster, with the search for lower states, in the DFT code, 3 runs (115 atoms): 188 to 274 s each on 16 vCPUs (AMD EPYC, Intel Xeon).", "r²SCAN+rVV10 points that relax a cluster, with the search for lower states (first steps chosen on PET-OMat-S v1.0.0, corrected to them), in the DFT code (115 atoms): 507 s on 16 vCPUs (Intel Xeon).", "PBEsol points that relax a cluster, with the search for lower states, in the DFT code (115 atoms): 168 s on 16 vCPUs (Intel Xeon).", "rev-vdW-DF2 points that relax a cluster, with the search for lower states, in the DFT code (115 atoms): 333 s on 16 vCPUs (Intel Xeon).", "r²SCAN+rVV10 single points of a cluster lifted off its slab, with the search for lower states, in the DFT code, 2 runs (3 atoms): 72 to 87 s each on 8 vCPUs (AMD EPYC 9755).", "PBEsol points that relax a cluster, with the search for lower states (first steps chosen on PET-OMat-S v1.0.0, corrected to them), in the DFT code (115 atoms): 297 s on 16 vCPUs (Intel Xeon).", "rev-vdW-DF2 points that relax a cluster, with the search for lower states (first steps chosen on PET-OMat-S v1.0.0, corrected to them), in the DFT code (115 atoms): 195 s on 16 vCPUs (Intel Xeon)."]}